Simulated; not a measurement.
{"formula": "Cs2NaCmBr6", "space_group": "Fm-3m", "property": "orbital make-up of the electronic states", "method": {"name": "r²SCAN+rVV10, with Löwdin's projections of the states", "program": "our DFT code", "known_error": "In our tests on 61 crystals, our DFT code and VASP agreed within 0.05 eV on a centre and 1 point on a share nine times in ten, but another choice of orbitals often changes a share by 10 to 60% of itself, and typically moves a centre by 0.1 eV, or by 0.3 for an early metal's d and 0.7 for a metal's p."}, "notes": ["Our DFT code projects the states on free atoms' orbitals, made orthogonal by Löwdin's method, and our own script averages over energy, so counts and shares are approximate.", "A shell's centre is the mean energy of the middle 80% of its filled states, over all its element's atoms, and its marks are the means around their 10% and 90% points. Its count includes its share of the bonds, so a formally empty shell has one too.", "Energies are from the valence-band top, and states are counted down to −12 eV, or −17 for Cs 5p, Cm 6d and Br 4p. A shell may have gaps between its marks, so its centre is a mean and needn't be a level. Weight in a distant band can pull a mark far out, and the centre too.", "In reality the 5f states of Cm are much changed by spin–orbit coupling and by correlation, which are left out, so their figures are only a rough guide.", "The shares of the highest filled and the lowest empty state are means over any states that are degenerate with them. Those within 0.3 eV can differ, since a flatter band nearby can outweigh that state.", "The rest of the states lies in shells that aren't named, such as most elements' outer s, or in no orbital, as between the atoms. Most metals' empty p shells aren't projected on, so their neighbours' counts and shares take in part of that weight.", "The empty d shell of Cs isn't projected on, so the other atoms' shares take in part of that weight.", "The d shell of Cm is wide enough to take in part of the neighbours' states, so its weight in the filled states can be too high.", "These states are calculated without spin–orbit coupling, which would split Br 4p and Cs 5p.", "The remaining notes are on the crystal's structure and ground state.", "Nearly all the compounds of Cm from which the hull is built are copies of like elements' compounds, so a missing competing phase is likelier than usual.", "The gap of a halide in r²SCAN+rVV10 is typically 25 to 35% too narrow, by our tests.", "With spin–orbit coupling a gap in r²SCAN+rVV10 is usually too narrow, so it needn't be nearer the real one than the gap without.", "r²SCAN+rVV10 can choose the wrong magnetic order, or give one to a crystal that really has none."], "caution": "The crystal's structure or ground state is in some doubt; see the notes after the results.", "values": {"filled_shells": {"Cs 5p": {"electrons_per_atom": 6.0, "centre_eV": -6.76, "lower_mark_eV": -6.8, "upper_mark_eV": -6.7}, "Cm 6d": {"electrons_per_atom": 1.8, "centre_eV": null, "lower_mark_eV": null, "upper_mark_eV": -1.3}, "Cm 5f": {"electrons_per_atom": 7.1, "centre_eV": -1.58, "lower_mark_eV": -2.1, "upper_mark_eV": -0.5}, "Br 4p": {"electrons_per_atom": 5.5, "centre_eV": -1.22, "lower_mark_eV": -2.3, "upper_mark_eV": -0.4}}, "shares_within_0.3_eV_of_the_valence_band_top_percent": {"Br 4p": 85, "Cm 5f": 13, "the rest": 1}, "shares_within_0.3_eV_of_the_conduction_band_bottom_percent": {"Cm 5f": 96, "Br 4p": 2, "the rest": 2}, "shares_of_the_highest_filled_state_percent": {"Br 4p": 81, "Cm 5f": 18, "the rest": 1}, "shares_of_the_lowest_empty_state_percent": {"Cm 5f": 98, "the rest": 2}, "other_spins_edge_below_the_valence_band_top_eV": 0.18, "other_spins_edge_above_the_conduction_band_bottom_eV": 0.96, "top_and_bottom_have_opposite_spins": true}, "structure": {"cell": {"a": 11.319}, "sites": [["Cs", "8c", 0.25, 0.25, 0.25], ["Na", "4a", 0, 0, 0], ["Cm", "4b", 0.5, 0.5, 0.5], ["Br", "24e", 0.2504, 0, 0]], "relaxed_in": "r²SCAN+rVV10", "starting_structure": "a guess, made by putting other elements into another crystal's structure, with its cell estimated from like compounds, by learned potentials and a fit to DFT's volumes"}, "ground_state": {"method": "r²SCAN+rVV10", "program": "our DFT code", "energy_above_hull_meV_per_atom": 0, "magnetic_order": "ferromagnetic", "kind_of_order_is_decided_in_this_method": false}, "notes_on_the_results": {"notes": ["Part of Cm 6d lies far down, among the s bands, which pull its lower mark down to −13.4 eV, and can pull its centre too, which comes out at −3.47 eV, so neither is given as a value.", "The highest energy at which Cs 5p holds most of the states is −6.69 eV, and the next band begins 3.35 eV above that.", "The remaining notes are on the crystal's structure and ground state.", "The magnetic order is undecided, since the lowest states are too close to rank with confidence. The spins lie 8.0 Å or more apart and hardly couple, so they would be paramagnetic at all but the lowest temperatures.", "The gap depends on the order: in r²SCAN+rVV10 and on the same k-points, another state, with opposed spins and no net moment, has a gap that is 0.08 eV wider."]}, "run_times": {"this_property": ["Our DFT code, r²SCAN+rVV10 single point with density of states (10 atoms, 4×4×4 k-mesh, 9×9×9 k-mesh for the density of states, spin-polarised): 30 s on 16 vCPUs (Intel Xeon)."]}}